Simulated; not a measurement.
{"material": "amorphous As₃₆Ge₁₃Te₅₁", "family": "chalcogenide glasses", "design": {"Ge": 13, "As": 36, "Sb": 0, "Si": 0, "Ga": 0, "chalcogens": {"Te": 100}}, "nominal_atomic_percent": {"As": 36, "Ge": 13, "Te": 51.0}, "method": "One small cell of this glass, which a learned potential quenched from the melt. r²SCAN-D3 in the DFT code relaxed the atoms without spin, in a cell whose volume the potential had set, and HSE06 was run on the result. A gap lies between a cell's highest filled and lowest empty levels at Γ. The gap without tail states leaves about four orbitals per hundred atoms out of each band. The formation energy is from the elements' crystals, with no correction. The quench is many orders of magnitude faster than any real melt's, and the glass has no hydrogen or pores, so a deposited film may be denser or lighter. This composition may crystallise or unmix when it is really melted. In tests r²SCAN-D3 lowered the potential's resting cells by 20 to 75 meV/atom, so the potential's structures are approximate.", "check_against_measurements": "None of these values has been checked against measurements.", "atoms_in_the_cell": {"As": 28, "Ge": 10, "Te": 40}, "shows_crystalline_order": false, "formation_energy_ev_per_atom": 0.089, "r2scan_gap_ev": 0.528, "r2scan_gap_without_tail_states_ev": 1.058, "hse06_gap_ev": 0.815, "hse06_gap_without_tail_states_ev": 1.387, "relaxation": {"converged": true, "steps": 20, "energy_change_ev": -2.549, "largest_force_left_ev_per_angstrom": 0.025}, "structure_from_the_learned_potential": {"cubic_cell_side_angstrom": 13.635, "positions_angstrom": {"As": [[7.775, 11.057, 2.328], [9.392, 0.212, 0.219], [7.704, 0.79, 1.977], [8.06, 12.668, 12.122], [10.926, 10.984, 4.883], [10.008, 11.684, 1.382], [7.806, 10.349, 9.496], [10.243, 10.327, 12.942], [5.153, 6.597, 4.076], [7.56, 7.363, 3.98], [10.797, 2.673, 6.466], [5.636, 10.644, 8.216], [6.679, 2.878, 1.091], [1.785, 4.04, 3.466], [12.809, 9.601, 4.038], [6.365, 12.636, 6.988], [11.206, 0.316, 7.262], [12.745, 13.571, 12.66], [12.962, 5.224, 0.897], [13.214, 0.777, 8.665], [7.598, 2.922, 12.386], [4.35, 2.16, 0.59], [6.946, 8.951, 1.28], [11.877, 6.673, 12.635], [7.104, 8.41, 10.831], [4.743, 9.322, 11.408], [4.117, 13.491, 6.213], [6.276, 12.597, 1.104]], "Ge": [[11.906, 8.745, 0.321], [8.85, 9.017, 7.691], [3.197, 4.24, 1.317], [5.355, 4.497, 9.311], [3.565, 9.341, 6.38], [6.134, 0.758, 8.802], [11.723, 0.929, 10.656], [8.365, 8.72, 12.927], [3.912, 1.26, 2.823], [2.911, 6.82, 8.848]], "Te": [[9.455, 13.493, 9.954], [2.699, 4.247, 9.271], [13.184, 5.253, 4.518], [11.598, 3.04, 0.256], [11.244, 9.944, 7.314], [3.909, 8.864, 3.769], [6.136, 0.837, 11.574], [1.454, 7.788, 6.96], [2.239, 11.663, 6.053], [11.149, 8.05, 2.734], [5.425, 2.688, 4.443], [9.343, 6.292, 13.159], [4.269, 11.672, 10.321], [10.78, 1.993, 3.904], [9.466, 4.234, 2.825], [8.8, 6.454, 8.407], [5.974, 4.917, 11.823], [2.853, 12.493, 12.952], [5.451, 6.861, 8.089], [11.401, 3.461, 11.147], [12.871, 11.289, 11.301], [1.322, 1.487, 3.073], [4.499, 12.397, 3.084], [3.496, 0.929, 8.551], [0.509, 11.95, 8.896], [7.367, 9.45, 5.595], [1.449, 1.037, 12.115], [11.925, 8.297, 10.085], [0.807, 9.383, 0.453], [1.498, 4.901, 13.108], [7.149, 3.027, 8.054], [12.483, 13.105, 5.072], [13.309, 3.501, 6.644], [0.169, 11.335, 2.295], [8.664, 5.345, 5.27], [2.385, 8.098, 11.046], [5.112, 5.995, 1.503], [3.261, 3.876, 5.662], [4.614, 9.799, 0.327], [11.57, 6.039, 8.531]]}}, "structure_relaxed_by_dft": {"cubic_cell_side_angstrom": 13.635, "positions_angstrom": {"As": [[8.178, 11.08, 2.067], [9.509, 0.283, 13.447], [8.091, 0.809, 1.763], [8.025, 12.758, 11.85], [10.75, 11.016, 4.914], [10.209, 11.71, 0.787], [7.585, 10.485, 9.442], [10.36, 10.305, 12.375], [5.185, 6.397, 4.251], [7.489, 7.384, 4.009], [11.121, 2.954, 6.481], [5.43, 10.933, 8.345], [6.834, 2.846, 1.078], [2.027, 3.713, 3.568], [12.447, 9.503, 3.911], [6.298, 12.936, 7.256], [11.236, 0.564, 7.103], [12.948, 12.988, 12.403], [12.946, 4.914, 1.071], [13.217, 0.803, 8.585], [7.434, 3.067, 12.29], [4.499, 1.947, 0.719], [7.202, 9.01, 1.166], [11.79, 6.604, 12.413], [6.869, 8.466, 10.68], [4.807, 9.558, 11.562], [4.034, 13.633, 6.387], [6.543, 12.646, 1.134]], "Ge": [[11.781, 8.716, 0.033], [8.546, 9.117, 7.581], [3.46, 4.093, 1.505], [5.119, 5.02, 9.404], [3.385, 9.093, 6.302], [5.786, 1.089, 8.926], [11.811, 0.66, 10.644], [8.391, 8.797, 12.632], [4.195, 1.091, 2.99], [2.636, 7.056, 8.978]], "Te": [[9.549, 13.295, 9.748], [2.481, 4.44, 9.253], [13.354, 4.887, 3.661], [11.739, 2.598, 0.593], [11.012, 9.82, 7.248], [3.573, 8.378, 3.768], [6.007, 0.85, 11.588], [1.049, 8.291, 7.363], [2.591, 11.609, 5.679], [10.628, 8.346, 2.339], [5.414, 2.794, 4.593], [9.221, 6.277, 12.692], [3.977, 11.865, 10.464], [10.57, 2.187, 4.036], [9.804, 4.622, 2.902], [8.52, 6.693, 8.603], [5.605, 4.945, 12.057], [2.859, 12.619, 13.608], [5.023, 7.304, 7.838], [11.771, 3.144, 11.476], [0.175, 10.983, 10.98], [1.597, 1.172, 3.202], [5.08, 12.321, 3.346], [3.181, 0.827, 8.831], [0.232, 11.904, 8.329], [7.057, 9.521, 5.48], [1.365, 0.974, 12.471], [12.286, 7.785, 10.102], [0.659, 9.195, 0.528], [1.621, 4.806, 13.428], [6.785, 3.364, 8.236], [12.498, 12.982, 5.119], [13.512, 3.941, 7.033], [0.201, 11.189, 2.365], [8.876, 5.662, 5.411], [3.004, 7.647, 11.55], [5.244, 5.982, 1.639], [3.106, 3.783, 5.963], [4.745, 9.799, 0.511], [11.258, 5.881, 8.371]]}}, "run_times": ["a learned potential's quench at 0.5 K/ps in LAMMPS, 4 melts to a run, 4 runs (400 atoms): 5,822 to 5,926 s each on 4 vCPUs (AMD EPYC).", "a learned potential's quench of 6 small cells in LAMMPS (78 atoms): 181 s on 4 vCPUs (AMD EPYC).", "r²SCAN-D3 relaxation, 6 runs (78 to 83 atoms): 235 to 679 s each on 16 vCPUs (Intel Xeon).", "r²SCAN-D3 single point, 6 runs (78 to 83 atoms): 12 to 25 s each on 16 vCPUs (Intel Xeon).", "HSE06 single point, 6 runs (78 to 83 atoms): 36 to 82 s each on 16 vCPUs (Intel Xeon)."]}